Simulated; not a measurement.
{"series": "Adsorption of the hydrides of C, N, O and F on hydroxylated monoclinic HfO₂(-111), with 2.3 terminal OH, 2.3 bridging OH and 2.3 H₂O per nm²", "what_changes": "the element", "about": "These values are gathered from the members' own records, and the series may have further members that aren't given here. A pair of members is compared in the methods that have both. The methods disagree on it if two put it in opposite orders, each by more than any stated margin, and it's otherwise too close to tell if one is within that margin. Signs are counted likewise. A percentage is null where the mean size is within the margin. Agreement between methods doesn't show that they're right.", "quantities": [{"quantity": "adsorption energy, in eV", "methods_and_checks": ["Plane-wave PAW DFT, with one adsorbate in a periodic slab's cell. A learned potential proposed the poses, r²SCAN+rVV10 relaxed the best, and the other functionals took its lowest structure, which they relaxed again on metals and left as it was elsewhere, so another form may be lower in them. Each value is for the lowest structure found in which the adsorbate stays whole, counted from the clean slab and the free adsorbate, and is negative for binding. A member that reacted in every start, or in effect in its lowest structure, is missing. Reactions weren't searched for and no barrier was calculated, so a member with no remark on a lower product may be only metastable too. Members can also differ in their cell, as each one's coverage shows, and unlike surfaces in their slab's thickness and in how fully they're ended."], "members": [{"member": "CH4", "note": "0.8 per nm²; no bond to the surface; its class is unchecked against measurements", "r²SCAN+rVV10": -0.24, "rev-vdW-DF2": -0.17, "RPBE-D3": -0.21, "HSE06-D3": -0.25, "ωB97M-V": -0.25}, {"member": "NH3", "note": "0.8 per nm²; N bonded to the surface's Hf at 2.37 Å; its class is unchecked against measurements", "r²SCAN+rVV10": -1.2, "rev-vdW-DF2": -1.05, "RPBE-D3": -1.0, "HSE06-D3": -1.15, "ωB97M-V": -1.18}, {"member": "H2O", "note": "0.8 per nm²; O bonded to the surface's Hf at 2.28 Å, hydrogen-bonded; its class is unchecked against measurements", "r²SCAN+rVV10": -1.1, "rev-vdW-DF2": -0.92, "RPBE-D3": -0.77, "HSE06-D3": -1.01, "ωB97M-V": -1.03}, {"member": "HF", "note": "0.8 per nm²; hydrogen-bonded; the search also met a lower product of a reaction, at -1.79 eV in r²SCAN+rVV10; its class is unchecked against measurements", "r²SCAN+rVV10": -0.81, "rev-vdW-DF2": -0.77, "RPBE-D3": -0.68, "HSE06-D3": -0.78, "ωB97M-V": -0.71}], "agreement": {"margin": 0.05, "all methods": {"on_each_member's_sign": {"agree": 4, "disagree": 0}, "on_each_pair's_order": {"agree": 6, "disagree": 0}}, "rev-vdW-DF2 against r²SCAN+rVV10": {"on_each_member's_sign": {"agree": 4, "disagree": 0}, "on_each_pair's_order": {"agree": 6, "disagree": 0}, "mean_difference": 0.11, "mean_absolute_difference_as_percent_of_the_mean_size": 13.1, "mean_absolute_difference_in_changes_between_members_as_percent_of_their_mean_size": 15.8}, "RPBE-D3 against r²SCAN+rVV10": {"on_each_member's_sign": {"agree": 4, "disagree": 0}, "on_each_pair's_order": {"agree": 6, "disagree": 0}, "mean_difference": 0.173, "mean_absolute_difference_as_percent_of_the_mean_size": 20.6, "mean_absolute_difference_in_changes_between_members_as_percent_of_their_mean_size": 30.6}, "HSE06-D3 against r²SCAN+rVV10": {"on_each_member's_sign": {"agree": 4, "disagree": 0}, "on_each_pair's_order": {"agree": 6, "disagree": 0}, "mean_difference": 0.04, "mean_absolute_difference_as_percent_of_the_mean_size": 5.4, "mean_absolute_difference_in_changes_between_members_as_percent_of_their_mean_size": 10.1}, "ωB97M-V against r²SCAN+rVV10": {"on_each_member's_sign": {"agree": 4, "disagree": 0}, "on_each_pair's_order": {"agree": 6, "disagree": 0}, "mean_difference": 0.045, "mean_absolute_difference_as_percent_of_the_mean_size": 6.0, "mean_absolute_difference_in_changes_between_members_as_percent_of_their_mean_size": 12.0}}}]}